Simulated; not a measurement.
{"material": "P-62m TaN(10-11) on Fm-3m Cs₂ZrCl₆(100)", "family": "metals on semiconductors and insulators", "design": {"substrate": "Cs2ZrCl6", "film": "TaN", "fit": 1}, "method": "One abrupt interface between two stoichiometric slabs in vacuum, at 0 K, with the film strained to the substrate. Indices are on the axes of each space group's standard setting. Each crystal was relaxed beforehand in r²SCAN+rVV10 in VASP. The learned potential PET-MAD ranked its faces and endings, and with D3 chose the arrangement, and but for magnetic metals and some other magnets set the film's thinning and inner displacements and each slab's far face, which DFT holds as they are. r²SCAN+rVV10 in our DFT code (PAW, 480 eV, dipole correction) relaxed up to 6 Å on each side of the interface, and the same atoms of each slab alone, for up to three pairs of endings. The values are those of the pair with the highest work of separation less the cost of its two cuts, which is the potential's less what the bare slabs gain in DFT. Band edges are those of the unstrained bulk crystals in HSE06, plus any spin–orbit shift from r²SCAN in VASP, lined up by the atoms' potentials in each slab's middle, and followed to the interface along any field there.", "check_against_measurements": {"summary": "The barriers were compared with published measurements on 249 pairs, whatever face was measured and with a pair's two barriers related by its measured gap, and were 0.45 eV off for electrons and 0.53 for holes (root mean square), with the largest misses on wide gaps. Their differences between two substrates under one metal beat predicting none, though for electrons only narrowly without the gaps of over 5 eV, but those between two metals on one substrate didn't: they were 0.44 eV off against 0.38, though 70% of those measured at 0.2 eV or more had the right sign. The works were compared with those of 62 pairs, mostly from liquid drops on ceramics or glass and then raised by 28% (the median by which the solid metals' calculated surface energies exceed their liquids' measured surface tensions), and were 0.76 J/m² too high on average, most of all on nitrides, SiC and diamond, and their differences were worse than predicting none (1.04 against 0.54 J/m²). The dipole is unchecked. Where two metals' barriers were calculated to differ by 0.65 eV or more, the measured difference was typically a third of that, so a ranking of metals is the calculation's, and may not hold in real contacts. The 25 electron barriers that were calculated at 0.6 eV or less, with 1.5 eV or more for holes, were 0.5 eV too low on average. About a fifth of the library was added after this comparison: most of its magnets, ordered alloys and semimetals, every crystal of over 24 atoms, and those with Pr, Nd or a noble gas. Eleven electron barriers with those metals, seven of them Cr's, were then 0.77 eV off, or 0.43 without Cr on BN, which was 2.2 eV too low. Three more were stopped unfinished.", "properties": {"electron barrier": {"bar": "missed, with an error in a change of substrate of 0.63 eV, against a bar of 0.40 and 1.31 for predicting no change", "least_change_taken_as_resolved": "0.65 eV"}, "hole barrier": {"bar": "missed, with an error in a change of substrate of 0.80 eV, against a bar of 0.40 and 1.71 for predicting no change", "least_change_taken_as_resolved": "0.8 eV"}}, "failed": {"a barrier's change between two metals on one substrate": "an error of 0.44 eV, against a bar of 0.40 and 0.38 for predicting no change", "work of separation": "an error in a change of 1.04 J/m², against a bar of 0.45 and 0.54 for predicting no change"}}, "known_limit": "Against measurements of liquid metals on crystals with a gap, this method's works of separation did worse than predicting no change. They are those of ideal, clean faces, and can be many times the measured ones, above all on diamond, SiC and nitrides. Our DFT code often warns that a k-mesh, which is shifted off Γ, lacks the crystal's symmetry. For 107 bulk crystals with that warning, the HSE06 gaps were within 0.1 eV of VASP's. Its effect on the slabs is untested.", "warnings": ["Nothing tests how far the two crystals would react in time, or whether this interface could be grown. Other faces, endings or oxygen contents can give very different values."], "caution": "Some of these results are doubtful; see the notes after them.", "substrate": {"formula": "Cs2ZrCl6", "space_group": "Fm-3m", "lattice_lengths_A": [10.317, 10.317, 10.317], "face": "(100)", "cells_in_the_ending": 1, "outer_planes_before_relaxing": "CsCl, ZrCl₄ at 2.6 Å (the cut goes through a plane of Cs₂Cl₂, and leaves it partly filled, with CsCl)", "on_the_relaxed_bare_face": "each element's outermost atom lies at a depth of 0.0 Å for Cl, 0.2 Å for Cs and 2.5 Å for Zr", "hse06_gap_eV": 4.92, "r2scan_rvv10_gap_without_spin_orbit_coupling_eV": 4.04, "spin_orbit_coupling_included": true, "bare_ionisation_energy_eV": 6.62, "bare_electron_affinity_eV": 1.69}, "film": {"formula": "TaN", "space_group": "P-62m", "lattice_lengths_A": [5.193, 5.193, 2.905], "face": "(10-11)", "cells_in_the_ending": 1, "outer_planes_before_relaxing": "N, Ta at 0.6 Å, TaN at 1.0 Å, Ta at 1.4 Å", "on_the_relaxed_bare_face": "each element's outermost atom lies at a depth of 0.0 Å for N and 0.6 Å for Ta", "note": "The lattice lengths are the unstrained crystal's, and the bare levels the strained film's.", "bare_work_function_eV": 4.13}, "fit": "4 cells of TaN(10-11) on 2 of Cs₂ZrCl₆(100), with [10-1-2] along [001], in 106.4 Å² and 192 atoms; the film is strained by −0.7% and −3.6% in the plane and +1.6% along its normal", "values": {"electron_barrier_eV": 0.75, "hole_barrier_eV": 4.17, "work_of_separation_J_per_m2": 0.36, "shortest_distance_across_A": 2.64, "interface_dipole_eV": 1.68}, "standard_errors": {}, "definitions": {"electron_barrier_eV": "The substrate's conduction edge less the Fermi level.", "hole_barrier_eV": "The Fermi level less the substrate's valence edge.", "work_of_separation_J_per_m2": "The energy to part the interface into two relaxed slabs, with the film still strained.", "shortest_distance_across_A": "The shortest distance between an atom of the substrate and one of the film.", "interface_dipole_eV": "How far joining raises the film's levels against the substrate's, from where a common vacuum level puts them."}, "search": ["the learned potential PET-MAD, with D3's dispersion, relaxed 32 placings, and has a work of separation of 0.39 J/m² for this one", "Cs₂ZrCl₆ ends, before relaxing and in one cell of its face, in CsCl, ZrCl₄ at 2.6 Å (the cut goes through a plane of Cs₂Cl₂, and leaves it partly filled, with CsCl)", "TaN ends, before relaxing and in one cell of its face, in N, Ta at 0.6 Å, TaN at 1.0 Å, Ta at 1.4 Å"], "other_endings": [], "bonding": "shortest distance across 2.64 Å (Ta–Cl, the film's atom first); contacts within 1.17 times their covalent radii and 0.7 Å of both atoms' shortest: Ta–Cl 1.9 per nm² at 2.64–2.67 Å, N–Cs 2.8 per nm² at 2.86–3.34 Å, Ta–Cs 0.9 per nm² at 3.75 Å", "structure": {"cell_A": [[7.295, 7.295, 0.0], [-7.295, 7.295, 0.0], [0.0, 0.0, 48.0]], "symbols": "Cs Cl Zr Cl Cl Cl Cl Cl Cs Cs Cl Zr Cl Cl Cl Cl Cl Cs Cs Cl Zr Cl Cl Cl Cl Cl Cs Cs Cl Zr Cl Cl Cl Cl Cl Cs Cs Cl Zr Cl Cl Cl Cl Cl Cs Cs Cl Zr Cl Cl Cl Cl Cl Cs Cs Cl Zr Cl Cl Cl Cl Cl Cs Cs Cl Zr Cl Cl Cl Cl Cl Cs N Ta Ta N Ta N N Ta Ta N Ta N N Ta Ta N Ta N N Ta Ta N Ta N N Ta Ta N Ta N N Ta Ta N Ta N N Ta Ta N Ta N N Ta Ta N Ta N N Ta Ta N Ta N N Ta Ta N Ta N N Ta Ta N Ta N N Ta Ta N Ta N N Ta Ta N Ta N N Ta Ta N Ta N N Ta Ta N Ta N N Ta Ta N Ta N N Ta Ta N Ta N N Ta Ta N Ta N N Ta Ta N Ta N N Ta Ta N Ta N", "substrate_atoms": 72, "positions_from_the_learned_potential_A": [[-3.66, 7.29, 7.06], [3.64, 3.64, 6.83], [-3.64, 10.94, 9.32], [1.9, 5.39, 9.34], [-1.91, 9.19, 9.34], [-5.38, 9.19, 9.35], [5.39, 5.4, 9.34], [-3.64, 10.94, 11.8], [0.01, 3.65, 11.92], [-3.65, 7.29, 11.98], [-0.0, 14.59, 12.08], [0.0, 0.0, 14.56], [-1.75, 9.05, 14.56], [1.75, 5.55, 14.56], [-1.75, 12.84, 14.56], [1.75, 1.75, 14.56], [-0.0, 0.0, 17.03], [-3.65, 7.3, 17.14], [-0.0, 3.65, 17.14], [3.65, 3.65, 17.24], [3.65, 3.65, 19.72], [1.9, 5.4, 19.72], [-1.9, 9.19, 19.72], [1.9, 1.9, 19.72], [5.4, 5.4, 19.72], [-3.64, 10.93, 22.21], [0.0, 3.6, 22.17], [-3.68, 7.3, 22.27], [-0.01, 14.4, 22.54], [7.19, 7.27, 24.94], [-1.72, 8.98, 24.96], [1.79, 5.59, 24.69], [5.5, 5.54, 25.16], [-5.6, 8.94, 24.93], [6.82, 7.71, 27.78], [-0.03, 3.72, 26.69], [3.63, 7.29, 7.06], [3.64, 10.94, 6.83], [-3.64, 3.65, 9.32], [1.9, 12.69, 9.34], [5.39, 9.19, 9.34], [1.91, 9.19, 9.35], [-1.91, 5.4, 9.34], [-3.64, 3.65, 11.8], [0.01, 10.94, 11.92], [3.65, 7.29, 11.98], [-0.0, 7.29, 12.08], [-0.0, 7.3, 14.56], [-1.75, 1.75, 14.56], [1.75, 12.84, 14.56], [-1.75, 5.55, 14.56], [1.75, 9.05, 14.56], [0.0, 7.3, 17.03], [3.65, 7.3, 17.14], [-0.0, 10.94, 17.14], [3.65, 10.94, 17.24], [3.65, 10.94, 19.72], [-5.4, 5.4, 19.72], [5.4, 9.19, 19.72], [1.9, 9.19, 19.72], [-1.9, 5.4, 19.72], [3.63, 10.95, 22.21], [0.0, 10.93, 22.24], [3.67, 7.3, 22.21], [0.01, 7.38, 22.31], [0.04, 7.3, 24.71], [5.45, 8.99, 24.8], [-5.63, 5.64, 25.35], [-1.75, 5.61, 24.71], [1.76, 9.01, 24.91], [0.1, 6.96, 27.47], [0.02, 10.74, 27.18], [-0.94, 6.69, 41.17], [0.87, 7.17, 40.56], [4.2, 6.8, 40.28], [-1.76, 12.61, 40.37], [1.83, 4.47, 39.9], [2.45, 6.48, 39.29], [0.04, 7.74, 38.76], [2.0, 8.27, 38.2], [-0.25, 5.98, 37.81], [1.19, 4.58, 37.81], [2.97, 5.59, 37.4], [3.49, 7.55, 36.82], [4.75, 5.17, 36.3], [1.25, 3.87, 35.73], [0.83, 7.09, 35.32], [2.24, 5.66, 35.32], [4.04, 6.66, 34.91], [-0.9, 6.81, 34.35], [5.83, 6.25, 33.82], [2.31, 4.95, 33.24], [1.92, 8.16, 32.83], [3.33, 6.73, 32.83], [-0.35, 5.93, 32.42], [0.18, 7.88, 31.88], [1.42, 5.49, 31.3], [3.44, 6.07, 30.74], [-0.77, 12.8, 30.42], [-1.09, 6.04, 30.34], [0.7, 7.07, 29.97], [4.86, 5.17, 29.43], [0.88, 12.16, 41.17], [-4.61, 5.35, 40.56], [-1.27, 4.98, 40.28], [0.06, 3.49, 40.37], [3.66, 9.94, 39.9], [-3.02, 4.66, 39.29], [-5.43, 5.91, 38.76], [-3.47, 6.44, 38.2], [1.57, 11.45, 37.81], [3.01, 10.05, 37.81], [-2.5, 3.76, 37.4], [-1.98, 5.73, 36.82], [-0.72, 3.34, 36.3], [3.08, 9.34, 35.73], [-4.64, 5.26, 35.32], [-3.23, 3.84, 35.32], [-1.43, 4.84, 34.91], [0.92, 12.28, 34.35], [0.36, 4.43, 33.82], [4.15, 10.42, 33.26], [-3.55, 6.34, 32.85], [-2.14, 4.91, 32.84], [1.46, 11.39, 32.45], [-5.3, 6.05, 31.9], [3.24, 10.93, 31.38], [-2.04, 4.23, 30.76], [1.11, 3.69, 30.42], [0.76, 11.53, 30.3], [-4.71, 5.22, 30.1], [-0.58, 3.41, 29.5], [2.71, 3.04, 41.17], [-2.78, 10.82, 40.56], [0.56, 10.45, 40.28], [1.88, 8.96, 40.37], [-1.82, 8.11, 39.9], [-1.2, 10.13, 39.29], [3.69, 4.09, 38.76], [-1.65, 11.91, 38.2], [-3.9, 9.63, 37.81], [-2.46, 8.23, 37.81], [-0.68, 9.24, 37.4], [-0.15, 11.2, 36.82], [1.1, 8.82, 36.3], [-2.4, 7.51, 35.73], [-2.82, 10.73, 35.32], [-1.41, 9.31, 35.32], [0.4, 10.31, 34.92], [2.75, 3.17, 34.35], [2.18, 9.89, 33.82], [-1.32, 8.59, 33.26], [-1.73, 11.82, 32.84], [-0.32, 10.38, 32.86], [-4.0, 9.56, 32.45], [3.8, 4.23, 31.89], [-2.22, 9.12, 31.38], [-0.2, 9.73, 30.79], [2.96, 9.18, 30.38], [-4.69, 9.66, 30.29], [-2.91, 10.68, 30.1], [1.24, 8.93, 29.51], [4.53, 8.51, 41.17], [-0.96, 1.7, 40.56], [-4.92, 8.62, 40.28], [-3.59, 7.14, 40.37], [0.01, 13.59, 39.9], [0.62, 1.01, 39.29], [-1.78, 2.27, 38.76], [0.18, 2.79, 38.2], [5.22, 7.81, 37.81], [-0.64, 13.7, 37.81], [-6.15, 7.41, 37.4], [1.67, 2.08, 36.82], [-4.37, 6.99, 36.3], [-0.57, 12.99, 35.73], [-1.0, 1.61, 35.32], [-6.88, 7.49, 35.32], [-5.08, 8.49, 34.92], [4.57, 8.63, 34.35], [-3.29, 8.07, 33.83], [0.49, 14.06, 33.24], [0.09, 2.7, 32.83], [-5.79, 8.55, 32.86], [5.13, 7.73, 32.43], [-1.66, 2.4, 31.89], [6.93, 7.3, 31.29], [-5.63, 7.91, 30.79], [-2.55, 7.37, 30.38], [4.42, 7.83, 30.31], [-1.08, 1.56, 30.02], [-4.26, 7.01, 29.46]], "relaxed_positions_A": [[-3.66, 7.29, 7.06], [3.64, 3.64, 6.83], [-3.64, 10.94, 9.32], [1.9, 5.39, 9.34], [-1.91, 9.19, 9.34], [-5.38, 9.19, 9.35], [5.39, 5.4, 9.34], [-3.64, 10.94, 11.8], [0.01, 3.65, 11.92], [-3.65, 7.29, 11.98], [-0.0, 14.59, 12.08], [0.0, 0.0, 14.56], [-1.75, 9.05, 14.56], [1.75, 5.55, 14.56], [-1.75, 12.84, 14.56], [1.75, 1.75, 14.56], [0.0, 0.0, 17.03], [-3.65, 7.3, 17.14], [0.0, 3.65, 17.14], [3.65, 3.65, 17.24], [3.65, 3.65, 19.72], [1.9, 5.4, 19.72], [-1.9, 9.19, 19.72], [1.9, 1.9, 19.72], [5.4, 5.4, 19.72], [-3.64, 10.93, 22.19], [-0.01, 3.6, 22.24], [-3.73, 7.32, 22.36], [-0.02, 14.44, 22.57], [7.13, 7.31, 25.02], [-1.72, 9.01, 24.91], [1.76, 5.55, 24.64], [5.49, 5.52, 25.08], [-5.63, 8.99, 24.93], [6.66, 7.74, 27.62], [-0.12, 3.75, 26.72], [3.63, 7.29, 7.06], [3.64, 10.94, 6.83], [-3.64, 3.65, 9.32], [1.9, 12.69, 9.34], [5.39, 9.19, 9.34], [1.91, 9.19, 9.35], [-1.91, 5.4, 9.34], [-3.64, 3.65, 11.8], [0.01, 10.94, 11.92], [3.65, 7.29, 11.98], [-0.0, 7.29, 12.08], [0.0, 7.3, 14.56], [-1.75, 1.75, 14.56], [1.75, 12.84, 14.56], [-1.75, 5.55, 14.56], [1.75, 9.05, 14.56], [0.0, 7.3, 17.03], [3.65, 7.3, 17.14], [0.0, 10.94, 17.14], [3.65, 10.94, 17.24], [3.65, 10.94, 19.72], [-5.4, 5.4, 19.72], [5.4, 9.19, 19.72], [1.9, 9.19, 19.72], [-1.9, 5.4, 19.72], [3.62, 10.96, 22.19], [-0.01, 10.95, 22.34], [3.65, 7.28, 22.27], [-0.01, 7.37, 22.32], [0.02, 7.28, 24.76], [5.42, 9.05, 24.68], [-5.64, 5.68, 25.32], [-1.8, 5.62, 24.66], [1.77, 9.0, 24.84], [0.07, 7.0, 27.37], [0.09, 10.71, 27.17], [-0.92, 6.68, 41.17], [0.89, 7.16, 40.56], [4.23, 6.79, 40.27], [-1.74, 12.6, 40.37], [1.85, 4.46, 39.89], [2.47, 6.47, 39.29], [0.06, 7.73, 38.76], [2.02, 8.26, 38.2], [-0.23, 5.97, 37.81], [1.21, 4.57, 37.81], [2.99, 5.58, 37.39], [3.52, 7.54, 36.82], [4.77, 5.16, 36.3], [1.27, 3.86, 35.73], [0.85, 7.08, 35.32], [2.26, 5.65, 35.32], [4.06, 6.65, 34.9], [-0.89, 6.8, 34.34], [5.85, 6.24, 33.83], [2.34, 4.95, 33.25], [1.92, 8.15, 32.85], [3.35, 6.73, 32.84], [-0.33, 5.91, 32.42], [0.19, 7.87, 31.87], [1.45, 5.5, 31.35], [3.45, 6.08, 30.72], [-0.68, 12.8, 30.43], [-1.06, 6.02, 30.37], [0.73, 7.05, 29.95], [4.9, 5.21, 29.49], [0.91, 12.15, 41.17], [-4.58, 5.34, 40.56], [-1.25, 4.97, 40.27], [0.08, 3.48, 40.37], [3.68, 9.93, 39.89], [-3.0, 4.65, 39.29], [-5.41, 5.9, 38.76], [-3.45, 6.43, 38.2], [1.59, 11.45, 37.81], [3.03, 10.04, 37.81], [-2.48, 3.76, 37.39], [-1.96, 5.72, 36.82], [-0.7, 3.34, 36.3], [3.1, 9.33, 35.73], [-4.62, 5.25, 35.32], [-3.21, 3.83, 35.32], [-1.41, 4.83, 34.9], [0.93, 12.27, 34.34], [0.38, 4.42, 33.83], [4.17, 10.41, 33.25], [-3.55, 6.32, 32.85], [-2.12, 4.9, 32.84], [1.49, 11.37, 32.44], [-5.29, 6.05, 31.89], [3.27, 10.95, 31.4], [-2.03, 4.24, 30.74], [1.14, 3.71, 30.45], [0.8, 11.47, 30.34], [-4.69, 5.24, 30.07], [-0.57, 3.39, 29.52], [2.73, 3.03, 41.17], [-2.76, 10.81, 40.56], [0.58, 10.44, 40.27], [1.91, 8.95, 40.37], [-1.79, 8.11, 39.89], [-1.18, 10.12, 39.29], [3.71, 4.08, 38.76], [-1.62, 11.91, 38.2], [-3.88, 9.62, 37.81], [-2.44, 8.22, 37.81], [-0.66, 9.23, 37.39], [-0.13, 11.19, 36.82], [1.13, 8.81, 36.3], [-2.37, 7.51, 35.73], [-2.8, 10.73, 35.32], [-1.39, 9.3, 35.32], [0.42, 10.3, 34.91], [2.76, 3.15, 34.35], [2.21, 9.89, 33.83], [-1.3, 8.58, 33.25], [-1.72, 11.8, 32.85], [-0.29, 10.36, 32.86], [-3.99, 9.56, 32.45], [3.84, 4.24, 31.88], [-2.21, 9.12, 31.4], [-0.21, 9.7, 30.77], [2.94, 9.21, 30.4], [-4.68, 9.67, 30.35], [-2.87, 10.7, 30.08], [1.23, 8.91, 29.5], [4.55, 8.5, 41.17], [-0.94, 1.69, 40.56], [-4.89, 8.62, 40.27], [-3.57, 7.13, 40.37], [0.03, 13.58, 39.89], [0.64, 1.0, 39.29], [-1.76, 2.26, 38.76], [0.2, 2.79, 38.2], [5.24, 7.8, 37.81], [-0.62, 13.69, 37.81], [-6.13, 7.4, 37.39], [1.69, 2.07, 36.82], [-4.35, 6.98, 36.3], [-0.55, 12.98, 35.73], [-0.98, 1.61, 35.32], [-6.86, 7.48, 35.32], [-5.06, 8.47, 34.91], [4.59, 8.62, 34.34], [-3.27, 8.06, 33.83], [0.51, 14.06, 33.24], [0.1, 2.68, 32.85], [-5.77, 8.54, 32.86], [5.13, 7.74, 32.42], [-1.64, 2.41, 31.87], [6.92, 7.3, 31.34], [-5.66, 7.88, 30.75], [-2.52, 7.37, 30.4], [4.41, 7.86, 30.36], [-1.04, 1.55, 29.98], [-4.24, 7.05, 29.48]], "largest_force_eV_per_A": 0.076}, "notes_on_the_results": {"warnings": ["Cs₂ZrCl₆'s bare levels, and so the dipole, are those of its partly filled plane, and may be far from a real surface's. So may the line-up, where the crystals hardly bond."]}, "run_times": ["structure search with the learned potential PET-MAD and D3 (192 atoms): 298 s on 16 vCPUs (AMD EPYC).", "r²SCAN+rVV10 potentials and edges of a bulk crystal in our DFT code (9 atoms): 8 s on 16 vCPUs (AMD EPYC).", "HSE06 band edges of a bulk crystal in our DFT code (9 atoms): 10 s on 16 vCPUs (AMD EPYC).", "r²SCAN+rVV10 relaxation of a slab in our DFT code, 3 runs (72 to 192 atoms): 81 to 656 s each on 16 vCPUs (Intel Xeon).", "r²SCAN+rVV10 single point of a slab in our DFT code (192 atoms): 187 s on 60 vCPUs (AMD EPYC).", "r²SCAN+rVV10 single point of a slab in our DFT code, 2 runs (72 to 120 atoms): 55 to 81 s each on 16 vCPUs (AMD EPYC, Intel Xeon)."]}